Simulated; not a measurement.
{"material": "amorphous As₂₉Ge₁₀Se₆₁", "family": "chalcogenide glasses", "design": {"Ge": 10, "As": 29, "Sb": 0, "Si": 0, "Ga": 0, "chalcogens": {"Se": 100}}, "nominal_atomic_percent": {"As": 29, "Ge": 10, "Se": 61.0}, "method": "One small cell of this glass, which a learned potential quenched from the melt. r²SCAN-D3 in the DFT code relaxed the atoms without spin, in a cell whose volume the potential had set, and HSE06 was run on the result. A gap lies between a cell's highest filled and lowest empty levels at Γ. The gap without tail states leaves about four orbitals per hundred atoms out of each band. The formation energy is from the elements' crystals, with no correction. The quench is many orders of magnitude faster than any real melt's, and the glass has no hydrogen or pores, so a deposited film may be denser or lighter. This composition may crystallise or unmix when it is really melted. In tests r²SCAN-D3 lowered the potential's resting cells by 20 to 75 meV/atom, so the potential's structures are approximate.", "check_against_measurements": "None of these values has been checked against measurements.", "atoms_in_the_cell": {"As": 24, "Ge": 8, "Se": 50}, "shows_crystalline_order": false, "formation_energy_ev_per_atom": -0.074, "r2scan_gap_ev": 1.247, "r2scan_gap_without_tail_states_ev": 1.629, "hse06_gap_ev": 1.709, "hse06_gap_without_tail_states_ev": 2.152, "relaxation": {"converged": true, "steps": 11, "energy_change_ev": -1.498, "largest_force_left_ev_per_angstrom": 0.044}, "structure_from_the_learned_potential": {"cubic_cell_side_angstrom": 13.669, "positions_angstrom": {"As": [[3.557, 8.097, 1.697], [13.316, 9.396, 6.064], [4.017, 11.272, 13.182], [5.708, 9.032, 4.565], [3.406, 9.455, 9.955], [7.762, 6.056, 9.15], [2.969, 12.732, 11.415], [11.363, 13.024, 6.601], [9.441, 10.401, 4.806], [0.393, 9.9, 2.142], [12.772, 2.696, 6.931], [4.541, 6.423, 12.217], [4.676, 0.955, 1.609], [6.971, 2.123, 1.766], [9.301, 4.805, 3.983], [13.31, 2.022, 1.669], [10.716, 9.308, 2.923], [2.043, 2.976, 13.447], [4.601, 4.884, 7.467], [9.911, 11.112, 10.065], [0.824, 6.042, 7.204], [8.044, 4.439, 7.204], [3.203, 2.934, 2.044], [11.857, 6.359, 10.888]], "Ge": [[0.427, 1.641, 8.738], [11.061, 9.707, 13.102], [4.191, 11.528, 3.208], [6.992, 5.257, 0.079], [10.882, 0.837, 9.804], [13.489, 9.022, 10.369], [3.8, 2.099, 9.522], [10.22, 6.442, 1.101]], "Se": [[4.863, 7.06, 3.444], [6.352, 4.402, 2.214], [8.392, 8.026, 7.895], [12.991, 13.437, 9.671], [9.273, 4.883, 13.244], [9.953, 1.081, 7.629], [3.667, 10.226, 5.104], [7.456, 1.694, 4.091], [2.811, 9.388, 12.323], [1.328, 10.182, 8.962], [4.662, 0.107, 3.841], [8.783, 8.05, 2.107], [2.973, 6.876, 6.688], [2.747, 4.223, 9.861], [10.928, 9.591, 6.525], [9.079, 9.603, 11.778], [2.498, 0.726, 8.086], [6.343, 5.349, 5.801], [9.987, 5.467, 6.204], [5.583, 4.21, 12.183], [11.599, 8.123, 9.254], [3.108, 6.084, 0.469], [1.473, 1.847, 3.269], [13.041, 0.75, 5.546], [10.983, 2.927, 10.961], [2.495, 11.585, 1.478], [1.401, 7.862, 2.794], [7.924, 11.567, 8.724], [4.271, 1.082, 11.665], [13.183, 7.083, 5.392], [12.029, 7.606, 0.077], [5.431, 6.486, 9.059], [6.17, 10.387, 2.584], [6.788, 9.53, 8.732], [0.589, 6.861, 11.004], [0.838, 0.893, 13.571], [9.7, 2.409, 4.094], [10.045, 12.713, 4.59], [11.19, 4.571, 9.284], [6.418, 7.515, 13.311], [4.455, 11.628, 9.871], [0.649, 3.323, 10.425], [9.602, 13.161, 11.285], [0.146, 4.172, 0.693], [12.886, 10.709, 11.968], [5.751, 2.644, 8.38], [11.353, 5.264, 2.826], [1.036, 3.893, 6.117], [13.539, 11.009, 4.194], [10.589, 11.092, 1.329]]}}, "structure_relaxed_by_dft": {"cubic_cell_side_angstrom": 13.669, "positions_angstrom": {"As": [[3.877, 7.961, 1.538], [13.454, 9.352, 6.0], [3.884, 11.494, 13.213], [5.928, 9.12, 4.423], [3.337, 9.54, 10.159], [7.668, 5.927, 8.98], [2.711, 12.875, 11.501], [11.301, 13.089, 6.715], [9.572, 10.44, 4.921], [0.779, 9.755, 2.02], [12.789, 2.746, 6.818], [4.48, 6.236, 12.105], [4.516, 0.914, 1.704], [6.75, 2.075, 1.431], [9.152, 4.814, 3.932], [13.178, 1.876, 1.688], [10.763, 9.387, 2.967], [1.977, 3.043, 13.574], [4.408, 4.823, 7.176], [9.949, 11.217, 10.239], [0.919, 5.916, 7.043], [7.835, 4.099, 7.235], [3.028, 2.827, 2.193], [11.98, 6.271, 10.938]], "Ge": [[0.417, 1.832, 8.752], [11.061, 9.847, 13.224], [4.262, 11.668, 3.381], [7.0, 5.309, 0.047], [10.775, 0.965, 9.817], [13.463, 9.03, 10.451], [3.969, 2.139, 9.594], [10.193, 6.622, 1.261]], "Se": [[5.22, 7.088, 3.36], [6.249, 4.356, 2.078], [8.303, 7.708, 7.471], [12.916, 13.627, 9.681], [9.323, 5.128, 13.319], [9.883, 1.177, 7.622], [3.908, 10.278, 5.227], [7.592, 1.424, 3.581], [2.782, 9.441, 12.522], [1.268, 10.312, 9.109], [4.582, 0.227, 4.029], [8.705, 8.216, 2.15], [3.046, 6.599, 6.159], [2.819, 4.263, 9.918], [11.087, 9.674, 6.592], [9.048, 9.796, 11.955], [2.508, 0.853, 8.212], [6.258, 4.945, 5.639], [9.86, 5.162, 6.205], [5.844, 4.215, 11.979], [11.507, 8.104, 9.446], [3.125, 5.962, 0.466], [1.323, 1.512, 3.239], [13.083, 0.678, 5.636], [10.675, 3.06, 10.933], [2.467, 11.758, 1.669], [1.911, 7.986, 3.021], [8.053, 11.289, 8.686], [4.077, 1.124, 11.86], [13.22, 7.057, 5.368], [12.017, 7.763, 0.224], [5.308, 6.344, 8.876], [6.159, 10.591, 2.479], [6.917, 9.267, 8.684], [0.722, 6.944, 11.062], [0.677, 1.022, 13.425], [9.669, 2.499, 3.386], [10.115, 12.772, 4.641], [11.221, 4.664, 9.263], [6.249, 7.513, 13.237], [4.453, 11.663, 10.258], [0.778, 3.335, 10.605], [9.462, 13.339, 11.307], [0.052, 4.11, 0.982], [12.93, 10.73, 12.068], [6.035, 2.248, 8.68], [11.283, 5.467, 3.021], [0.96, 3.885, 5.736], [13.322, 10.692, 3.958], [10.774, 11.256, 1.447]]}}, "run_times": ["a learned potential's quench at 0.5 K/ps in LAMMPS, 4 melts to a run, 4 runs (400 atoms): 4,540 to 6,723 s each on 4 vCPUs (AMD EPYC).", "a learned potential's quench of 6 small cells in LAMMPS (82 atoms): 177 s on 4 vCPUs (AMD EPYC).", "r²SCAN-D3 relaxation, 6 runs (77 to 82 atoms): 105 to 605 s each on 16 vCPUs (AMD EPYC, Intel Xeon).", "r²SCAN-D3 single point, 6 runs (77 to 82 atoms): 7 to 19 s each on 16 vCPUs (AMD EPYC, Intel Xeon).", "HSE06 single point, 6 runs (77 to 82 atoms): 38 to 56 s each on 16 vCPUs (AMD EPYC, Intel Xeon)."]}